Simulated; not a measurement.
{"property": "energy of slip along a plane", "host": "Ru", "host_structure": "hcp", "slip": "slip by 1/3[-1 2 -1 0] on (1 0 -1 0)", "condition": "+3% of normal strain", "series": ["The slip by 1/3[-1 2 -1 0] on (1 0 -1 0) in hcp Ru, by normal strain"], "definition": "It's the generalised stacking-fault energy: the excess over the perfect crystal, for each unit of area, as the crystal above a plane slips on that below. Its highest value is the unstable fault energy, and isn't a dislocation's Peierls barrier. On the straight path the atoms and the cell relax only along the normal. Its second half mirrors its first. On the free path they also relax sideways, at right angles to the vector. No atom relaxes along the vector, and the plane keeps its smallest cell, so a lower route may exist. The strain lies along the normal, with the plane's lattice held. Every functional's energy is at r²SCAN's constant normal stress, and counts the work done against that, which is most of the strain's effect, so their agreement on it says little.", "method": "r²SCAN, with plane waves and PAW, in a leaning periodic cell of 18 atoms with no vacuum, and one slip plane in its 22 Å. The learned potential PET-MAD mapped 121 shifts, up to 0.9 Å to either side of the straight path, in the unstrained neutral crystal. Its lowest route gave the free path's starts. The plane waves faded out smoothly about a cutoff of 450 eV, with Gaussian smearing of 0.2 eV, and energies are taken to zero width. It was relaxed on 17×11×2 k-points, and its energy is on 32×20×4. The DFT code's search for lower electronic states ran on each final structure, and included magnetic ones. PBEsol, RPBE and LDA repeated the highest points as single points on r²SCAN's structures, at 360, 360 and 360 eV. The structures were scaled by 0.996 for PBEsol, 1.011 for RPBE and 0.990 for LDA, which brings the pure host to that functional's own volume. There is no spin–orbit coupling, and no vibration or temperature. Neighbours are listed out to 3.22 Å, or to 1.22 times the nearest one's distance if that is more.", "known_errors": "The energy of slip hasn't been checked against measurements. Cells half as long again moved six curves' tops by 0.3% on average. A search on a wider grid, with about four times the points, found no lower unbroken path for any of 20 curves drawn at random. The effect of strain or of carriers hasn't been checked against measurements.", "geometry_r2SCAN": {"vector_in_the_printed_cells_ang": [-2.704, 0.0, 0.0], "its_length_ang": 2.704, "gap_between_the_atomic_planes_ang": 1.599}, "straight_path": {"highest_energy_mJ_per_m2": {"r2SCAN": 891, "PBEsol": 934, "RPBE": 766, "LDA": 981}, "agreement": "The methods agree on the sign. They span 215, or 24% of their mean size.", "its_share_of_the_vector": 0.38, "steepest_slope_r2SCAN_GPa": 14.13, "curve_r2SCAN": {"share_of_the_vector": [0.1, 0.2, 0.3, 0.38, 0.4, 0.5], "energy_mJ_per_m2": [198, 567, 830, 891, 889, 859], "restoring_stress_GPa": [12.6, 12.54, 5.78, 0.1, -0.79, 0.0], "expansion_along_the_normal_ang": [0.03, 0.1, 0.17, 0.21, 0.21, 0.22], "shortest_distance_across_the_plane_ang": ["Ru–Ru 2.69", "Ru–Ru 2.68", "Ru–Ru 2.68", "Ru–Ru 2.66", "Ru–Ru 2.65", "Ru–Ru 2.63"]}, "at_the_highest_point_r2SCAN": {"on_the_coarser_mesh_mJ_per_m2": 890, "nearest_inequivalent_atoms": [{"element": "Ru", "height_ang": -4.11, "neighbours_ang": "4 Ru at 2.654, 2 Ru at 2.675, 2 Ru at 2.694, 2 Ru at 2.704, 2 Ru at 2.788", "bader_charge_e": 0.0}, {"element": "Ru", "height_ang": -3.29, "neighbours_ang": "2 Ru at 2.612, 4 Ru at 2.654, 2 Ru at 2.704, 4 Ru at 2.786", "bader_charge_e": 0.01}, {"element": "Ru", "height_ang": -1.78, "neighbours_ang": "2 Ru at 2.612, 1 Ru at 2.661, 4 Ru at 2.689, 2 Ru at 2.694, 2 Ru at 2.704", "bader_charge_e": 0.0}, {"element": "Ru", "height_ang": -0.86, "neighbours_ang": "1 Ru at 2.661, 4 Ru at 2.689, 2 Ru at 2.704, 2 Ru at 2.786, 2 Ru at 2.922, 2 Ru at 3.208", "bader_charge_e": -0.01}], "cell_ang": [[2.704, 0.0, 0.0], [0.0, 4.263, 0.0], [0.325, 0.0, 21.918]], "atoms_ang": ["Ru 2.704 3.197 0.697", "Ru 1.352 1.066 1.509", "Ru 1.352 3.197 3.095", "Ru 2.704 1.066 3.917", "Ru 2.704 3.197 5.533", "Ru 1.352 1.066 6.353", "Ru 1.352 3.197 7.863", "Ru 2.704 1.066 8.789", "Ru 1.677 3.197 10.504", "Ru 0.325 1.066 11.431", "Ru 0.325 3.197 12.941", "Ru 1.677 1.066 13.760", "Ru 1.677 3.197 15.377", "Ru 0.325 1.066 16.199", "Ru 0.325 3.197 17.785", "Ru 1.677 1.066 18.597", "Ru 1.677 3.197 20.199", "Ru 0.325 1.066 21.013"]}}, "free_path": {"highest_energy_mJ_per_m2": {"r2SCAN": 877, "PBEsol": 918, "RPBE": 755, "LDA": 963}, "agreement": "The methods agree on the sign. They span 208, or 24% of their mean size.", "its_share_of_the_vector": 0.34, "curve_r2SCAN": {"share_of_the_vector": [0.1, 0.2, 0.3, 0.34, 0.4, 0.5, 0.6, 0.7, 0.8, 0.9], "energy_mJ_per_m2": [198, 567, 830, 877, 816, 718, 816, 830, 567, 198], "restoring_stress_GPa": [12.62, 12.53, 5.82, 2.66, -5.51, 0.0, 5.51, -5.82, -12.53, -12.62], "expansion_along_the_normal_ang": [0.03, 0.1, 0.17, 0.19, 0.21, 0.22, 0.21, 0.17, 0.1, 0.03], "move_to_the_side_ang": [0.0, 0.0, -0.01, 0.0, 0.47, 0.54, 0.47, -0.01, 0.0, 0.0], "shortest_distance_across_the_plane_ang": ["Ru–Ru 2.69", "Ru–Ru 2.68", "Ru–Ru 2.68", "Ru–Ru 2.67", "Ru–Ru 2.62", "Ru–Ru 2.68", "Ru–Ru 2.62", "Ru–Ru 2.68", "Ru–Ru 2.68", "Ru–Ru 2.69"]}, "at_the_highest_point_r2SCAN": {"on_the_coarser_mesh_mJ_per_m2": 876, "nearest_inequivalent_atoms": [{"element": "Ru", "height_ang": -4.11, "neighbours_ang": "4 Ru at 2.654, 2 Ru at 2.676, 2 Ru at 2.698, 2 Ru at 2.704, 2 Ru at 2.788", "bader_charge_e": 0.0}, {"element": "Ru", "height_ang": -3.28, "neighbours_ang": "2 Ru at 2.614, 4 Ru at 2.654, 2 Ru at 2.704, 2 Ru at 2.772, 2 Ru at 2.789", "bader_charge_e": 0.01}, {"element": "Ru", "height_ang": -1.77, "neighbours_ang": "2 Ru at 2.614, 1 Ru at 2.670, 4 Ru at 2.682, 2 Ru at 2.698, 2 Ru at 2.704", "bader_charge_e": 0.0}, {"element": "Ru", "height_ang": -0.86, "neighbours_ang": "1 Ru at 2.670, 4 Ru at 2.682, 2 Ru at 2.704, 2 Ru at 2.772, 2 Ru at 2.894", "bader_charge_e": -0.01}], "cell_ang": [[2.704, 0.0, 0.0], [0.0, 4.263, 0.0], [0.433, 0.0, 21.902]], "atoms_ang": ["Ru 2.704 3.095 0.694", "Ru 1.352 0.963 1.508", "Ru 1.352 3.095 3.094", "Ru 2.704 0.963 3.913", "Ru 2.704 3.094 5.532", "Ru 1.352 0.964 6.353", "Ru 1.352 3.095 7.866", "Ru 2.704 0.964 8.773", "Ru 1.785 3.095 10.501", "Ru 0.433 0.964 11.408", "Ru 0.433 3.095 12.921", "Ru 1.785 0.964 13.742", "Ru 1.785 3.095 15.361", "Ru 0.433 0.964 16.180", "Ru 0.433 3.095 17.766", "Ru 1.785 0.964 18.580", "Ru 1.785 3.095 20.182", "Ru 0.433 0.964 20.994"]}}, "perfect_crystal_r2SCAN": {"space_group": "P6_3/mmc (194)", "unstrained_cell_to_which_the_indices_refer": {"a_ang": 2.704, "b_ang": 2.704, "c_ang": 4.263, "alpha": 90.0, "beta": 90.0, "gamma": 120.0}, "bulk_modulus_at_fixed_shape_and_sites_GPa": 338, "stress_xx_yy_zz_GPa_tension_positive": [5.2, 5.2, 16.1], "atoms": [{"element": "Ru", "neighbours_ang": "4 Ru at 2.652, 2 Ru at 2.664, 2 Ru at 2.704, 4 Ru at 2.765", "bader_charge_e": 0.0}]}, "run_times": ["r²SCAN relaxation of the perfect crystal, in the DFT code (2 atoms): 19 s on 8 vCPUs (AMD EPYC).", "a search of paths of slip on the learned potential PET-MAD (12 atoms): 28 s on 16 vCPUs (Intel Xeon).", "r²SCAN single points of the perfect crystal, in the DFT code (18 atoms): 292 s on 8 vCPUs (AMD EPYC).", "r²SCAN relaxations and single points along a slip, in the DFT code, 3 runs (18 atoms): 408 to 1,474 s each on 16 vCPUs (AMD EPYC).", "r²SCAN relaxations and single points along a slip, in the DFT code, in which at least one calculation stopped for want of memory, 2 runs (18 atoms): 793 to 4,708 s each on 16 vCPUs (AMD EPYC).", "PBEsol search for the perfect crystal's volume, in the DFT code (2 atoms): 7 s on 8 vCPUs (AMD EPYC).", "PBEsol single points on r²SCAN's structures, in the DFT code (18 atoms): 268 s on 32 vCPUs (AMD EPYC).", "RPBE search for the perfect crystal's volume, in the DFT code (2 atoms): 9 s on 8 vCPUs (AMD EPYC).", "RPBE single points on r²SCAN's structures, in the DFT code (18 atoms): 253 s on 32 vCPUs (AMD EPYC).", "LDA search for the perfect crystal's volume, in the DFT code (2 atoms): 7 s on 8 vCPUs (AMD EPYC).", "LDA single points on r²SCAN's structures, in the DFT code (18 atoms): 213 s on 32 vCPUs (AMD EPYC)."]}